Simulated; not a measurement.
{"series": "Local modes of Al_Si–C_Si in α-quartz SiO₂, by charge", "what_changes": "the charge", "about": "These values are gathered from the members' own records, and the series may have further members that aren't given here. A pair of members is compared in the methods that have both. The methods disagree on it if two put it in opposite orders, each by more than any stated margin, and it's otherwise too close to tell if one is within that margin. Signs are counted likewise. A percentage is null where the mean size is within the margin. Agreement between methods doesn't show that they're right.", "quantities": [{"quantity": "the harmonic wavenumber of the highest local vibrational mode of the defect's light atoms and their neighbours, in cm⁻¹", "methods_and_checks": ["Plane-wave PAW DFT in VASP, by finite displacements, in cells of 64 to 224 sites. Each method relaxes the defect itself, on one fixed lattice. A mode counts as local only outside the host's phonon bands, so a defect with none may still vibrate faster than one whose mode lies in a gap between them. Another method's value is for the mode that is highest in r²SCAN, though it may not be that method's own highest. It's r²SCAN's value times their ratio, which may be from a smaller cell or fewer k-points. A small v is a vacancy. For modes of heavier atoms, r²SCAN passed a check against 45 measured lines in semiconductors, with none in an oxide. It found no mode for one. Its harmonic values of the rest were 2.0% off on average and 9% at worst, and its changes between defects in one host were 8% off, with the right sign in 269 of the 270 that were over 3%. HSE06 was about 2% off, and PBEsol and RPBE 3 to 4% too low."], "members": [{"member": "-1", "note": "In r²SCAN it lies 3% above the host's phonon bands, but so near them that the longest longitudinal optical waves, which the cell lacks, may reach it. The light atom with the largest share is C (41%), which is nearest to O at 1.32 Å and O at 1.41 Å.", "r²SCAN": 1268.0, "HSE06": 1301.0, "PBEsol": 1252.0, "RPBE": 1233.0}, {"member": "0", "note": "In r²SCAN it lies 33% above the host's phonon bands. The light atom with the largest share is C (66%), which is nearest to O at 1.24 Å and O at 1.30 Å.", "r²SCAN": 1635.0, "HSE06": 1685.0, "PBEsol": 1611.0, "RPBE": 1591.0}], "agreement": {"margin": 10.0, "all methods": {"on_each_member's_sign": {"agree": 2, "disagree": 0}, "on_each_pair's_order": {"agree": 1, "disagree": 0}}, "HSE06 against r²SCAN": {"on_each_member's_sign": {"agree": 2, "disagree": 0}, "on_each_pair's_order": {"agree": 1, "disagree": 0}, "mean_difference": 41.5, "mean_absolute_difference_as_percent_of_the_mean_size": 2.9, "mean_absolute_difference_in_changes_between_members_as_percent_of_their_mean_size": 4.6}, "PBEsol against r²SCAN": {"on_each_member's_sign": {"agree": 2, "disagree": 0}, "on_each_pair's_order": {"agree": 1, "disagree": 0}, "mean_difference": -20.0, "mean_absolute_difference_as_percent_of_the_mean_size": 1.4, "mean_absolute_difference_in_changes_between_members_as_percent_of_their_mean_size": 2.2}, "RPBE against r²SCAN": {"on_each_member's_sign": {"agree": 2, "disagree": 0}, "on_each_pair's_order": {"agree": 1, "disagree": 0}, "mean_difference": -39.5, "mean_absolute_difference_as_percent_of_the_mean_size": 2.7, "mean_absolute_difference_in_changes_between_members_as_percent_of_their_mean_size": 2.5}}}]}